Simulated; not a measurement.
{"series": "Thermal ALD on NiSi(010) with SiH2Cl2", "what_changes": "the metal's precursor", "about": "These values are gathered from the members' own records, and the series may have further members that aren't given here. A pair of members is compared in the methods that have both. The methods disagree on it if two put it in opposite orders, each by more than any stated margin, and it's otherwise too close to tell if one is within that margin. Signs are counted likewise. A percentage is null where the mean size is within the margin. Agreement between methods doesn't show that they're right.", "quantities": [{"quantity": "the lowest temperature at which the film grows, limited or not, in K", "methods_and_checks": ["Our own mean-field simulations of thermal ALD on one face of the film, every 25 °C from 50 to 650 °C, with rate constants from plane-wave DFT: rev-vdW-DF2's structures and vibrations, and each functional's single points. Doses are 10 Pa of the precursor for 2 s and 100 Pa of each co-reactant for 10 s. optB88-vdW is close kin to rev-vdW-DF2, and RPBE has no dispersion, which can give a molecule a false barrier to landing. The model has only the film's own surface and buries free carbon only where a quantity says so, so it can miss the decomposition that ends a real window. It assumes that by-products never return, so that an uphill cycle can run, that a dose of Si or B limits itself, and that just one layer of a compound film can react in a cycle, and mixes freely. It also assumes that H and a co-reactant's own species don't crowd the precursor's, though in DFT's layers they do. Many windows rest on that, so a note gives rev-vdW-DF2's value with shared crowding where it differs. Each cycle has its own list of steps, whose choice can change a carbon-bearing precursor's growth hundreds of times, and decide whether there is any. A full layer can jam, since a step's products need their whole size in it, which can give a false lack of growth. Growth counts as the film's where it's near its composition, the precursor doesn't go on depositing with its residues, and no one foreign solid stays favoured, with over one atom a nm² of its foreign elements on the face, through all the doses (in unlimited growth, the precursor's) of the last cycle, or of most of the last ones where they swing. One usually is after some dose, so a real film may be impure. Growth doesn't count as self-limited where a longer dose of the precursor, or of a co-reactant with Al or Zn, was found to raise the deposit steeply, to several layers. All four functionals put every checked deposition from a halide, a carbonyl or RuO4 too far uphill, by about half of its enthalpy's mean size, so a lack of growth, or etching, may be false even where they agree. This model missed our pass mark against published processes (70% of each outcome right, and temperatures within 50 K, better than guessing their median and 75% in order). So did an earlier version, whose cases guided its changes. It ran at its own doses, on flat faces, and is fitted to no case, but wasn't built blind to any. Growth counted, self-limited or not, at any temperature that the paper tried, unless one foreign solid stayed favoured. The figures are rev-vdW-DF2's. Its new cases are too few for a pass. Of 6 processes that grew the metal, it grew it in 3, but all of those are just old cases with one more dose. In 6 that grew an oxide or a nitride, it grew no metal, but nothing else either. For 7 precursors, its temperatures of decomposition were a mean 219 K from the published ones (42% of the absolute temperature; +162 K with its sign), or 120 K (23%; +40 K) if their carbon can become graphite, against 85 K for guessing their median. Many of the published ones are only upper bounds, and one is disputed. On the old cases, which are no test of the changes, it grew the metal in 19 of the 24 that did (RPBE in 4, and rev-vdW-DF2 in 2 if every adsorbate crowds every other), and wrongly in 3 of the 11 that didn't. It was off by 78 K (16%; +58 K) in 18 lowest reported temperatures of growth, against 47 K for guessing, and by 267 K (50%; +255 K) in 8 of decomposition, or 126 K (24%; +37 K) with graphite, against 86 K. Temperatures outside 50 to 650 °C count as those ends, and without graphite 9 of the 15 precursors didn't decompose below 650 °C. Most of the processes that grew the metal burn the ligands of Ru, Rh or Ir, and none confirms the model's growth from a chloride, or of a silicide or an aluminide. The model also missed our pass mark on published processes for Co, Cu, Ni, Pt, W and four nitrides, with no silicide or aluminide among them. They were listed beforehand, but the model was then changed after runs on closely related cycles, and a few weren't calculated. In rev-vdW-DF2 it grew the metal in 13 of 15 that did (7 if every adsorbate crowds every other, and 4 in RPBE), though two of those were only a Cu precursor's own decomposition. The count stayed at 13 until more of nitrogen's steps were added, which made it 14, but that came after these results had been seen, so the gain is no test. It grew the metal in just 2 of 12 more that had been set aside as poorer tests. It grew a conducting nitride in 2 of 10 that did, and only from 450 °C. Of 28 that gave an oxide, another nitride or nothing, it wrongly grew the conductor in 11 (4 with that crowding), and nothing in 14. With O₂ or O₃ as the only co-reactant, all 12 processes of Co, Cu, Ni and W really gave oxides, but it gave the metal in 7. It was off by a mean 122 K (23% of the absolute temperature; +89 K with its sign) in 11 lowest reported temperatures of growth, most of all on the nitrides, against 79 K for guessing their median. In 11 temperatures of decomposition, many only bounds and none on Cu or Ni, it was off by 264 K (51%; +264 K), or 135 K (26%; +84 K) with graphite, against 66 K. Those figures count as 650 °C the 2 that didn't grow below that, and the 7 that didn't decompose (1 with graphite)."], "members": [{"member": "Ni(CH2CHCH2)2", "note": "None up to 923 K in rev-vdW-DF2, r²SCAN+rVV10, optB88-vdW and RPBE. How much of it would form wasn't calculated. Any metal from the precursor by itself grows at this compound face's rates, though it would soon cover the face, so such growth may be false. As the precursor lands, a ligand already lets go of much of its hold on the metal, so its binding includes that, and its first barriers aren't those of the whole molecule. Whether a search finds such a form is partly chance, and can make similar precursors' binding differ by over 2 eV. The precursor's carbon has no sink in the model's main runs, so any that stays shuts the face, and limits the growth by assumption. A lack of deposition by the precursor alone, or a window's upper end, is therefore no sign that it's stable. In the other limit, if its carbon can also become graphite with no barrier, which may be too easy, the precursor alone first goes on depositing at 150 °C in rev-vdW-DF2. Only bare C atoms and chains become graphite, so any other fragments can jam the face, and delay that by over 100 K. NiCl2 leaves as fast as its vapour pressure in the model allows at 325 to 500 °C in r²SCAN+rVV10. That rate is an upper bound, and the pressure can be several powers of ten off, so any etching, onset or end of growth there is unsure. Near or below the simulated amounts of Ni*, DFT's layers rebuild the face or react, so their saturation is unsure, and a real face may go on reacting."}, {"member": "Ni(CH2CHCH2)Cp", "note": "None up to 923 K in rev-vdW-DF2, r²SCAN+rVV10 and optB88-vdW. How much of it would form wasn't calculated. Any metal from the precursor by itself grows at this compound face's rates, though it would soon cover the face, so such growth may be false. As the precursor lands, a ligand already lets go of much of its hold on the metal, so its binding includes that, and its first barriers aren't those of the whole molecule. Whether a search finds such a form is partly chance, and can make similar precursors' binding differ by over 2 eV. The precursor's carbon has no sink in the model's main runs, so any that stays shuts the face, and limits the growth by assumption. A lack of deposition by the precursor alone, or a window's upper end, is therefore no sign that it's stable. In the other limit, if its carbon can also become graphite with no barrier, which may be too easy, the precursor alone first goes on depositing at 175 °C in rev-vdW-DF2. Only bare C atoms and chains become graphite, so any other fragments can jam the face, and delay that by over 100 K. Only thresholds tell the two apart, so it may still rise in step with the dose. A functional was run so long at one temperature at most, so growth may start late at others too. In rev-vdW-DF2 at 375 to 400 °C a dose converts or removes nearly all of the main solid in the one layer within reach, so with a deeper reach it might go on. Near or below the simulated amounts of Ni*, DFT's layers rebuild the face or react, so their saturation is unsure, and a real face may go on reacting."}, {"member": "Ni(CO)4", "note": "None up to 923 K in rev-vdW-DF2, r²SCAN+rVV10 and optB88-vdW. The cycles already deposit from 398 K in r²SCAN+rVV10 (solid C), and only the favouring of that solid keeps this from counting. How much of it would form wasn't calculated. At 325 and 450 to 525 °C in RPBE the deposit's ratio of Si to Ni is over an eighth off 1, so some or all of it is another silicide or the metal, though it counts as NiSi. Any metal from the precursor by itself grows at this compound face's rates, though it would soon cover the face, so such growth may be false. The precursor's carbon has no sink in the model's main runs, so any that stays shuts the face, and limits the growth by assumption. A lack of deposition by the precursor alone, or a window's upper end, is therefore no sign that it's stable. In the other limit, if its carbon can also become graphite with no barrier, which may be too easy, the precursor alone first goes on depositing at 50 °C in rev-vdW-DF2. Only bare C atoms and chains become graphite, so any other fragments can jam the face, and delay that by over 100 K. NiCl2 leaves as fast as its vapour pressure in the model allows at 325 to 500 °C in r²SCAN+rVV10. That rate is an upper bound, and the pressure can be several powers of ten off, so any etching, onset or end of growth there is unsure. Near or below the simulated amounts of Ni*, DFT's layers rebuild the face or react, so their saturation is unsure, and a real face may go on reacting.", "RPBE": 598.0}, {"member": "Ni(EtCp)2", "note": "None up to 923 K in rev-vdW-DF2, r²SCAN+rVV10, optB88-vdW and RPBE. How much of it would form wasn't calculated. Any metal from the precursor by itself grows at this compound face's rates, though it would soon cover the face, so such growth may be false. The precursor's carbon has no sink in the model's main runs, so any that stays shuts the face, and limits the growth by assumption. A lack of deposition by the precursor alone, or a window's upper end, is therefore no sign that it's stable. In the other limit, if its carbon can also become graphite with no barrier, which may be too easy, the precursor alone first goes on depositing at 400 °C in rev-vdW-DF2. Only bare C atoms and chains become graphite, so any other fragments can jam the face, and delay that by over 100 K. Growth counts as self-limited at 350 to 400 °C in optB88-vdW, though it's unlimited at a lower temperature. Only thresholds tell the two apart, so it may still rise in step with the dose. "}, {"member": "Ni(Me-amd)2", "note": "None up to 923 K in rev-vdW-DF2, r²SCAN+rVV10, optB88-vdW and RPBE. How much of it would form wasn't calculated. Any metal from the precursor by itself grows at this compound face's rates, though it would soon cover the face, so such growth may be false. As the precursor lands, a ligand already lets go of much of its hold on the metal, so its binding includes that, and its first barriers aren't those of the whole molecule. Whether a search finds such a form is partly chance, and can make similar precursors' binding differ by over 2 eV. The precursor's carbon has no sink in the model's main runs, so any that stays shuts the face, and limits the growth by assumption. A lack of deposition by the precursor alone, or a window's upper end, is therefore no sign that it's stable. In the other limit, if its carbon can also become graphite with no barrier, which may be too easy, the precursor alone first goes on depositing at 175 °C in rev-vdW-DF2. Only bare C atoms and chains become graphite, so any other fragments can jam the face, and delay that by over 100 K. NiCl2 leaves as fast as its vapour pressure in the model allows at 325 to 475 °C in r²SCAN+rVV10. That rate is an upper bound, and the pressure can be several powers of ten off, so any etching, onset or end of growth there is unsure. At 325 °C in optB88-vdW the cycles don't settle, but swing, and their mean is given. Such swings need the model's uniform layer, and may not be real. Near or below the simulated amounts of Ni*, DFT's layers rebuild the face or react, so their saturation is unsure, and a real face may go on reacting."}, {"member": "Ni(PF3)4", "note": "None up to 923 K in rev-vdW-DF2, r²SCAN+rVV10, optB88-vdW and RPBE. "}, {"member": "Ni(acac)2", "note": "None up to 923 K in rev-vdW-DF2, r²SCAN+rVV10, optB88-vdW and RPBE. As the precursor lands, a ligand already lets go of much of its hold on the metal, so its binding includes that, and its first barriers aren't those of the whole molecule. Whether a search finds such a form is partly chance, and can make similar precursors' binding differ by over 2 eV. The precursor's carbon has no sink in the model's main runs, so any that stays shuts the face, and limits the growth by assumption. A lack of deposition by the precursor alone, or a window's upper end, is therefore no sign that it's stable. In the other limit, if its carbon can also become graphite with no barrier, which may be too easy, the precursor alone still stops up to 650 °C in rev-vdW-DF2. Other residues, or fragments that don't reach bare C, can still shut the face, so that is no sign of stability either. Near or below the simulated amounts of O*, DFT's layers rebuild the face or react, so their saturation is unsure, and a real face may go on reacting."}, {"member": "Ni(dmap)2", "note": "None up to 923 K in rev-vdW-DF2, r²SCAN+rVV10, optB88-vdW and RPBE. How much of it would form wasn't calculated. Any metal from the precursor by itself grows at this compound face's rates, though it would soon cover the face, so such growth may be false. As the precursor lands, a ligand already lets go of much of its hold on the metal, so its binding includes that, and its first barriers aren't those of the whole molecule. Whether a search finds such a form is partly chance, and can make similar precursors' binding differ by over 2 eV. The precursor's carbon has no sink in the model's main runs, so any that stays shuts the face, and limits the growth by assumption. A lack of deposition by the precursor alone, or a window's upper end, is therefore no sign that it's stable. Only bare C atoms and chains become graphite, so any other fragments can jam the face, and delay that by over 100 K. NiCl2 leaves as fast as its vapour pressure in the model allows at 475 to 500 °C in r²SCAN+rVV10. That rate is an upper bound, and the pressure can be several powers of ten off, so any etching, onset or end of growth there is unsure. In rev-vdW-DF2 at 100 to 325 °C a dose converts or removes nearly all of the main solid in the one layer within reach, so with a deeper reach it might go on. Near or below the simulated amounts of Ni* and O*, DFT's layers rebuild the face or react, so their saturation is unsure, and a real face may go on reacting."}, {"member": "Ni(iPr-amd)2", "note": "None up to 923 K in rev-vdW-DF2, r²SCAN+rVV10, optB88-vdW and RPBE. Any metal from the precursor by itself grows at this compound face's rates, though it would soon cover the face, so such growth may be false. As the precursor lands, a ligand already lets go of much of its hold on the metal, so its binding includes that, and its first barriers aren't those of the whole molecule. Whether a search finds such a form is partly chance, and can make similar precursors' binding differ by over 2 eV. The precursor's carbon has no sink in the model's main runs, so any that stays shuts the face, and limits the growth by assumption. A lack of deposition by the precursor alone, or a window's upper end, is therefore no sign that it's stable. In the other limit, if its carbon can also become graphite with no barrier, which may be too easy, the precursor alone still stops up to 650 °C in rev-vdW-DF2. Other residues, or fragments that don't reach bare C, can still shut the face, so that is no sign of stability either. Near or below the simulated amounts of N*, DFT's layers rebuild the face or react, so their saturation is unsure, and a real face may go on reacting."}, {"member": "Ni(iPr-dad)2", "note": "None up to 923 K in rev-vdW-DF2, r²SCAN+rVV10 and optB88-vdW. At 350 and 475 to 500 °C in RPBE the deposit's ratio of Si to Ni is over an eighth off 1, so some or all of it is another silicide or the metal, though it counts as NiSi. Any metal from the precursor by itself grows at this compound face's rates, though it would soon cover the face, so such growth may be false. The precursor's carbon has no sink in the model's main runs, so any that stays shuts the face, and limits the growth by assumption. A lack of deposition by the precursor alone, or a window's upper end, is therefore no sign that it's stable. In the other limit, if its carbon can also become graphite with no barrier, which may be too easy, the precursor alone first goes on depositing at 625 °C in rev-vdW-DF2. Only bare C atoms and chains become graphite, so any other fragments can jam the face, and delay that by over 100 K. Only thresholds tell the two apart, so it may still rise in step with the dose. Near or below the simulated amounts of N*, DFT's layers rebuild the face or react, so their saturation is unsure, and a real face may go on reacting."}, {"member": "Ni(tmeda)Cl2", "note": "None up to 923 K in RPBE. Perhaps lower in rev-vdW-DF2. Any metal from the precursor by itself grows at this compound face's rates, though it would soon cover the face, so such growth may be false. The precursor's carbon has no sink in the model's main runs, so any that stays shuts the face, and limits the growth by assumption. A lack of deposition by the precursor alone, or a window's upper end, is therefore no sign that it's stable. Only bare C atoms and chains become graphite, so any other fragments can jam the face, and delay that by over 100 K. Each functional takes free Ni(tmeda)Cl2 at its own lowest spin, with 0 unpaired electrons in rev-vdW-DF2, but 2 in r²SCAN+rVV10 and 2 in RPBE. On the face they all began from rev-vdW-DF2's spin, so one that favours another may bind it too weakly, by up to several tenths of an eV. In rev-vdW-DF2 at 50 to 400 °C a dose converts or removes nearly all of the main solid in the one layer within reach, so with a deeper reach it might go on. Near or below the simulated amounts of Ni*, DFT's layers rebuild the face or react, so their saturation is unsure, and a real face may go on reacting.", "r²SCAN+rVV10": 373.0}, {"member": "NiCl2", "note": "Perhaps lower in rev-vdW-DF2. With shared crowding, none. At 175 °C rev-vdW-DF2 favours solid NiCl2 after NiCl2, by 0.22 eV an atom. The model keeps such atoms on top, for another dose to remove, so a real film may be less pure, or that solid. For this halide the functionals may err downhill. rev-vdW-DF2's enthalpy of NiCl2(g) → Ni(s) + Cl2(g) at 25 °C is 0.29 eV, 63% under CCSD(T)'s 0.78 (which uses the metal's measured sublimation), and optB88-vdW's is near it. So their growth, above all by the precursor alone, may be false or begin too cold. Any metal from the precursor by itself grows at this compound face's rates, though it would soon cover the face, so such growth may be false. In rev-vdW-DF2 NiCl2's dose is over 10,000 times its vapour pressure at 50 to 275 °C, so it would probably just condense there. The model doesn't let it, so any growth there may be false. In rev-vdW-DF2 at 50 to 400 °C a dose converts or removes nearly all of the main solid in the one layer within reach, so with a deeper reach it might go on. Near or below the simulated amounts of Ni*, DFT's layers rebuild the face or react, so their saturation is unsure, and a real face may go on reacting.", "r²SCAN+rVV10": 373.0}, {"member": "NiCp(NO)", "note": "None up to 923 K in rev-vdW-DF2, r²SCAN+rVV10, optB88-vdW and RPBE. How much of it would form wasn't calculated. Any metal from the precursor by itself grows at this compound face's rates, though it would soon cover the face, so such growth may be false. The precursor's carbon has no sink in the model's main runs, so any that stays shuts the face, and limits the growth by assumption. A lack of deposition by the precursor alone, or a window's upper end, is therefore no sign that it's stable. In the other limit, if its carbon can also become graphite with no barrier, which may be too easy, the precursor alone still stops up to 650 °C in rev-vdW-DF2. Other residues, or fragments that don't reach bare C, can still shut the face, so that is no sign of stability either."}, {"member": "NiCp2", "note": "None up to 923 K in rev-vdW-DF2, r²SCAN+rVV10, optB88-vdW and RPBE. How much of it would form wasn't calculated. Any metal from the precursor by itself grows at this compound face's rates, though it would soon cover the face, so such growth may be false. The precursor's carbon has no sink in the model's main runs, so any that stays shuts the face, and limits the growth by assumption. A lack of deposition by the precursor alone, or a window's upper end, is therefore no sign that it's stable. In the other limit, if its carbon can also become graphite with no barrier, which may be too easy, the precursor alone first goes on depositing at 375 °C in rev-vdW-DF2. Only bare C atoms and chains become graphite, so any other fragments can jam the face, and delay that by over 100 K. Growth counts as self-limited at 600 to 650 °C in rev-vdW-DF2, though it's unlimited at a lower temperature. Only thresholds tell the two apart, so it may still rise in step with the dose. Growth counts as self-limited at 600 to 650 °C in optB88-vdW, but may not be saturated, since at up to 100 K less the deposit rises steeply with a longer dose. At 350 °C in optB88-vdW the cycles don't settle, but swing, and their mean is given. Such swings need the model's uniform layer, and may not be real."}]}, {"quantity": "the lowest temperature at which the precursor by itself goes on depositing its metal, or a carbide, nitride, oxide or phosphide of it, in K", "methods_and_checks": ["Our own mean-field simulations of thermal ALD on one face of the film, every 25 °C from 50 to 650 °C, with rate constants from plane-wave DFT: rev-vdW-DF2's structures and vibrations, and each functional's single points. Doses are 10 Pa of the precursor for 2 s and 100 Pa of each co-reactant for 10 s. optB88-vdW is close kin to rev-vdW-DF2, and RPBE has no dispersion, which can give a molecule a false barrier to landing. The model has only the film's own surface and buries free carbon only where a quantity says so, so it can miss the decomposition that ends a real window. It assumes that by-products never return, so that an uphill cycle can run, that a dose of Si or B limits itself, and that just one layer of a compound film can react in a cycle, and mixes freely. It also assumes that H and a co-reactant's own species don't crowd the precursor's, though in DFT's layers they do. Many windows rest on that, so a note gives rev-vdW-DF2's value with shared crowding where it differs. Each cycle has its own list of steps, whose choice can change a carbon-bearing precursor's growth hundreds of times, and decide whether there is any. A full layer can jam, since a step's products need their whole size in it, which can give a false lack of growth. Growth counts as the film's where it's near its composition, the precursor doesn't go on depositing with its residues, and no one foreign solid stays favoured, with over one atom a nm² of its foreign elements on the face, through all the doses (in unlimited growth, the precursor's) of the last cycle, or of most of the last ones where they swing. One usually is after some dose, so a real film may be impure. Growth doesn't count as self-limited where a longer dose of the precursor, or of a co-reactant with Al or Zn, was found to raise the deposit steeply, to several layers. All four functionals put every checked deposition from a halide, a carbonyl or RuO4 too far uphill, by about half of its enthalpy's mean size, so a lack of growth, or etching, may be false even where they agree. This model missed our pass mark against published processes (70% of each outcome right, and temperatures within 50 K, better than guessing their median and 75% in order). So did an earlier version, whose cases guided its changes. It ran at its own doses, on flat faces, and is fitted to no case, but wasn't built blind to any. Growth counted, self-limited or not, at any temperature that the paper tried, unless one foreign solid stayed favoured. The figures are rev-vdW-DF2's. Its new cases are too few for a pass. Of 6 processes that grew the metal, it grew it in 3, but all of those are just old cases with one more dose. In 6 that grew an oxide or a nitride, it grew no metal, but nothing else either. For 7 precursors, its temperatures of decomposition were a mean 219 K from the published ones (42% of the absolute temperature; +162 K with its sign), or 120 K (23%; +40 K) if their carbon can become graphite, against 85 K for guessing their median. Many of the published ones are only upper bounds, and one is disputed. On the old cases, which are no test of the changes, it grew the metal in 19 of the 24 that did (RPBE in 4, and rev-vdW-DF2 in 2 if every adsorbate crowds every other), and wrongly in 3 of the 11 that didn't. It was off by 78 K (16%; +58 K) in 18 lowest reported temperatures of growth, against 47 K for guessing, and by 267 K (50%; +255 K) in 8 of decomposition, or 126 K (24%; +37 K) with graphite, against 86 K. Temperatures outside 50 to 650 °C count as those ends, and without graphite 9 of the 15 precursors didn't decompose below 650 °C. Most of the processes that grew the metal burn the ligands of Ru, Rh or Ir, and none confirms the model's growth from a chloride, or of a silicide or an aluminide. The model also missed our pass mark on published processes for Co, Cu, Ni, Pt, W and four nitrides, with no silicide or aluminide among them. They were listed beforehand, but the model was then changed after runs on closely related cycles, and a few weren't calculated. In rev-vdW-DF2 it grew the metal in 13 of 15 that did (7 if every adsorbate crowds every other, and 4 in RPBE), though two of those were only a Cu precursor's own decomposition. The count stayed at 13 until more of nitrogen's steps were added, which made it 14, but that came after these results had been seen, so the gain is no test. It grew the metal in just 2 of 12 more that had been set aside as poorer tests. It grew a conducting nitride in 2 of 10 that did, and only from 450 °C. Of 28 that gave an oxide, another nitride or nothing, it wrongly grew the conductor in 11 (4 with that crowding), and nothing in 14. With O₂ or O₃ as the only co-reactant, all 12 processes of Co, Cu, Ni and W really gave oxides, but it gave the metal in 7. It was off by a mean 122 K (23% of the absolute temperature; +89 K with its sign) in 11 lowest reported temperatures of growth, most of all on the nitrides, against 79 K for guessing their median. In 11 temperatures of decomposition, many only bounds and none on Cu or Ni, it was off by 264 K (51%; +264 K), or 135 K (26%; +84 K) with graphite, against 66 K. Those figures count as 650 °C the 2 that didn't grow below that, and the 7 that didn't decompose (1 with graphite)."], "members": [{"member": "Ni(CH2CHCH2)2", "note": "Any metal from the precursor by itself grows at this compound face's rates, though it would soon cover the face, so such growth may be false. As the precursor lands, a ligand already lets go of much of its hold on the metal, so its binding includes that, and its first barriers aren't those of the whole molecule. Whether a search finds such a form is partly chance, and can make similar precursors' binding differ by over 2 eV. The precursor's carbon has no sink in the model's main runs, so any that stays shuts the face, and limits the growth by assumption. A lack of deposition by the precursor alone, or a window's upper end, is therefore no sign that it's stable. In the other limit, if its carbon can also become graphite with no barrier, which may be too easy, the precursor alone first goes on depositing at 150 °C in rev-vdW-DF2. Only bare C atoms and chains become graphite, so any other fragments can jam the face, and delay that by over 100 K. Near or below the simulated amounts of Ni*, DFT's layers rebuild the face or react, so their saturation is unsure, and a real face may go on reacting.", "r²SCAN+rVV10": 498.0}, {"member": "Ni(CH2CHCH2)Cp", "note": "With shared crowding, 598 K. Any metal from the precursor by itself grows at this compound face's rates, though it would soon cover the face, so such growth may be false. As the precursor lands, a ligand already lets go of much of its hold on the metal, so its binding includes that, and its first barriers aren't those of the whole molecule. Whether a search finds such a form is partly chance, and can make similar precursors' binding differ by over 2 eV. The precursor's carbon has no sink in the model's main runs, so any that stays shuts the face, and limits the growth by assumption. A lack of deposition by the precursor alone, or a window's upper end, is therefore no sign that it's stable. In the other limit, if its carbon can also become graphite with no barrier, which may be too easy, the precursor alone first goes on depositing at 175 °C in rev-vdW-DF2. Only bare C atoms and chains become graphite, so any other fragments can jam the face, and delay that by over 100 K. Near or below the simulated amounts of Ni*, DFT's layers rebuild the face or react, so their saturation is unsure, and a real face may go on reacting.", "rev-vdW-DF2": 798.0, "optB88-vdW": 773.0, "RPBE": 548.0}, {"member": "Ni(CO)4", "note": "Perhaps lower in rev-vdW-DF2 and optB88-vdW. Any metal from the precursor by itself grows at this compound face's rates, though it would soon cover the face, so such growth may be false. The precursor's carbon has no sink in the model's main runs, so any that stays shuts the face, and limits the growth by assumption. A lack of deposition by the precursor alone, or a window's upper end, is therefore no sign that it's stable. In the other limit, if its carbon can also become graphite with no barrier, which may be too easy, the precursor alone first goes on depositing at 50 °C in rev-vdW-DF2. Only bare C atoms and chains become graphite, so any other fragments can jam the face, and delay that by over 100 K. Near or below the simulated amounts of Ni*, DFT's layers rebuild the face or react, so their saturation is unsure, and a real face may go on reacting.", "RPBE": 598.0}, {"member": "Ni(EtCp)2", "note": "No temperature can be given in r²SCAN+rVV10 and RPBE. Any metal from the precursor by itself grows at this compound face's rates, though it would soon cover the face, so such growth may be false. The precursor's carbon has no sink in the model's main runs, so any that stays shuts the face, and limits the growth by assumption. A lack of deposition by the precursor alone, or a window's upper end, is therefore no sign that it's stable. In the other limit, if its carbon can also become graphite with no barrier, which may be too easy, the precursor alone first goes on depositing at 400 °C in rev-vdW-DF2. Only bare C atoms and chains become graphite, so any other fragments can jam the face, and delay that by over 100 K."}, {"member": "Ni(Me-amd)2", "note": "Any metal from the precursor by itself grows at this compound face's rates, though it would soon cover the face, so such growth may be false. As the precursor lands, a ligand already lets go of much of its hold on the metal, so its binding includes that, and its first barriers aren't those of the whole molecule. Whether a search finds such a form is partly chance, and can make similar precursors' binding differ by over 2 eV. The precursor's carbon has no sink in the model's main runs, so any that stays shuts the face, and limits the growth by assumption. A lack of deposition by the precursor alone, or a window's upper end, is therefore no sign that it's stable. In the other limit, if its carbon can also become graphite with no barrier, which may be too easy, the precursor alone first goes on depositing at 175 °C in rev-vdW-DF2. Only bare C atoms and chains become graphite, so any other fragments can jam the face, and delay that by over 100 K. Near or below the simulated amounts of Ni*, DFT's layers rebuild the face or react, so their saturation is unsure, and a real face may go on reacting."}, {"member": "Ni(PF3)4", "note": "None up to 923 K in rev-vdW-DF2, r²SCAN+rVV10, optB88-vdW and RPBE. "}, {"member": "Ni(acac)2", "note": "No temperature can be given in rev-vdW-DF2, r²SCAN+rVV10, optB88-vdW and RPBE. As the precursor lands, a ligand already lets go of much of its hold on the metal, so its binding includes that, and its first barriers aren't those of the whole molecule. Whether a search finds such a form is partly chance, and can make similar precursors' binding differ by over 2 eV. The precursor's carbon has no sink in the model's main runs, so any that stays shuts the face, and limits the growth by assumption. A lack of deposition by the precursor alone, or a window's upper end, is therefore no sign that it's stable. In the other limit, if its carbon can also become graphite with no barrier, which may be too easy, the precursor alone still stops up to 650 °C in rev-vdW-DF2. Other residues, or fragments that don't reach bare C, can still shut the face, so that is no sign of stability either. Near or below the simulated amounts of O*, DFT's layers rebuild the face or react, so their saturation is unsure, and a real face may go on reacting."}, {"member": "Ni(dmap)2", "note": "Any metal from the precursor by itself grows at this compound face's rates, though it would soon cover the face, so such growth may be false. As the precursor lands, a ligand already lets go of much of its hold on the metal, so its binding includes that, and its first barriers aren't those of the whole molecule. Whether a search finds such a form is partly chance, and can make similar precursors' binding differ by over 2 eV. The precursor's carbon has no sink in the model's main runs, so any that stays shuts the face, and limits the growth by assumption. A lack of deposition by the precursor alone, or a window's upper end, is therefore no sign that it's stable. Only bare C atoms and chains become graphite, so any other fragments can jam the face, and delay that by over 100 K. Near or below the simulated amounts of Ni* and O*, DFT's layers rebuild the face or react, so their saturation is unsure, and a real face may go on reacting.", "r²SCAN+rVV10": 498.0, "RPBE": 498.0}, {"member": "Ni(iPr-amd)2", "note": "No temperature can be given in optB88-vdW and RPBE. Any metal from the precursor by itself grows at this compound face's rates, though it would soon cover the face, so such growth may be false. As the precursor lands, a ligand already lets go of much of its hold on the metal, so its binding includes that, and its first barriers aren't those of the whole molecule. Whether a search finds such a form is partly chance, and can make similar precursors' binding differ by over 2 eV. The precursor's carbon has no sink in the model's main runs, so any that stays shuts the face, and limits the growth by assumption. A lack of deposition by the precursor alone, or a window's upper end, is therefore no sign that it's stable. In the other limit, if its carbon can also become graphite with no barrier, which may be too easy, the precursor alone still stops up to 650 °C in rev-vdW-DF2. Other residues, or fragments that don't reach bare C, can still shut the face, so that is no sign of stability either. Near or below the simulated amounts of N*, DFT's layers rebuild the face or react, so their saturation is unsure, and a real face may go on reacting.", "r²SCAN+rVV10": 923.0}, {"member": "Ni(iPr-dad)2", "note": "With shared crowding, none. Any metal from the precursor by itself grows at this compound face's rates, though it would soon cover the face, so such growth may be false. The precursor's carbon has no sink in the model's main runs, so any that stays shuts the face, and limits the growth by assumption. A lack of deposition by the precursor alone, or a window's upper end, is therefore no sign that it's stable. In the other limit, if its carbon can also become graphite with no barrier, which may be too easy, the precursor alone first goes on depositing at 625 °C in rev-vdW-DF2. Only bare C atoms and chains become graphite, so any other fragments can jam the face, and delay that by over 100 K. Near or below the simulated amounts of N*, DFT's layers rebuild the face or react, so their saturation is unsure, and a real face may go on reacting.", "r²SCAN+rVV10": 823.0}, {"member": "Ni(tmeda)Cl2", "note": "Any metal from the precursor by itself grows at this compound face's rates, though it would soon cover the face, so such growth may be false. The precursor's carbon has no sink in the model's main runs, so any that stays shuts the face, and limits the growth by assumption. A lack of deposition by the precursor alone, or a window's upper end, is therefore no sign that it's stable. Only bare C atoms and chains become graphite, so any other fragments can jam the face, and delay that by over 100 K. Each functional takes free Ni(tmeda)Cl2 at its own lowest spin, with 0 unpaired electrons in rev-vdW-DF2, but 2 in r²SCAN+rVV10 and 2 in RPBE. On the face they all began from rev-vdW-DF2's spin, so one that favours another may bind it too weakly, by up to several tenths of an eV. Near or below the simulated amounts of Ni*, DFT's layers rebuild the face or react, so their saturation is unsure, and a real face may go on reacting."}, {"member": "NiCl2", "note": "For this halide the functionals may err downhill. rev-vdW-DF2's enthalpy of NiCl2(g) → Ni(s) + Cl2(g) at 25 °C is 0.29 eV, 63% under CCSD(T)'s 0.78 (which uses the metal's measured sublimation), and optB88-vdW's is near it. So their growth, above all by the precursor alone, may be false or begin too cold. Any metal from the precursor by itself grows at this compound face's rates, though it would soon cover the face, so such growth may be false. In rev-vdW-DF2 NiCl2's dose is over 10,000 times its vapour pressure at 50 to 275 °C, so it would probably just condense there. The model doesn't let it, so any growth there may be false. Near or below the simulated amounts of Ni*, DFT's layers rebuild the face or react, so their saturation is unsure, and a real face may go on reacting.", "r²SCAN+rVV10": 923.0, "optB88-vdW": 498.0, "RPBE": 898.0}, {"member": "NiCp(NO)", "note": "Any metal from the precursor by itself grows at this compound face's rates, though it would soon cover the face, so such growth may be false. The precursor's carbon has no sink in the model's main runs, so any that stays shuts the face, and limits the growth by assumption. A lack of deposition by the precursor alone, or a window's upper end, is therefore no sign that it's stable. In the other limit, if its carbon can also become graphite with no barrier, which may be too easy, the precursor alone still stops up to 650 °C in rev-vdW-DF2. Other residues, or fragments that don't reach bare C, can still shut the face, so that is no sign of stability either.", "rev-vdW-DF2": 823.0, "optB88-vdW": 823.0, "RPBE": 823.0}, {"member": "NiCp2", "note": "No temperature can be given in r²SCAN+rVV10 and RPBE. Any metal from the precursor by itself grows at this compound face's rates, though it would soon cover the face, so such growth may be false. The precursor's carbon has no sink in the model's main runs, so any that stays shuts the face, and limits the growth by assumption. A lack of deposition by the precursor alone, or a window's upper end, is therefore no sign that it's stable. In the other limit, if its carbon can also become graphite with no barrier, which may be too easy, the precursor alone first goes on depositing at 375 °C in rev-vdW-DF2. Only bare C atoms and chains become graphite, so any other fragments can jam the face, and delay that by over 100 K."}]}, {"quantity": "the lowest temperature at which one dose of the precursor by itself leaves a C atom a nm² in broken ligands, in K", "methods_and_checks": ["Our own mean-field simulations of thermal ALD on one face of the film, every 25 °C from 50 to 650 °C, with rate constants from plane-wave DFT: rev-vdW-DF2's structures and vibrations, and each functional's single points. Doses are 10 Pa of the precursor for 2 s and 100 Pa of each co-reactant for 10 s. optB88-vdW is close kin to rev-vdW-DF2, and RPBE has no dispersion, which can give a molecule a false barrier to landing. The model has only the film's own surface and buries free carbon only where a quantity says so, so it can miss the decomposition that ends a real window. It assumes that by-products never return, so that an uphill cycle can run, that a dose of Si or B limits itself, and that just one layer of a compound film can react in a cycle, and mixes freely. It also assumes that H and a co-reactant's own species don't crowd the precursor's, though in DFT's layers they do. Many windows rest on that, so a note gives rev-vdW-DF2's value with shared crowding where it differs. Each cycle has its own list of steps, whose choice can change a carbon-bearing precursor's growth hundreds of times, and decide whether there is any. A full layer can jam, since a step's products need their whole size in it, which can give a false lack of growth. Growth counts as the film's where it's near its composition, the precursor doesn't go on depositing with its residues, and no one foreign solid stays favoured, with over one atom a nm² of its foreign elements on the face, through all the doses (in unlimited growth, the precursor's) of the last cycle, or of most of the last ones where they swing. One usually is after some dose, so a real film may be impure. Growth doesn't count as self-limited where a longer dose of the precursor, or of a co-reactant with Al or Zn, was found to raise the deposit steeply, to several layers. All four functionals put every checked deposition from a halide, a carbonyl or RuO4 too far uphill, by about half of its enthalpy's mean size, so a lack of growth, or etching, may be false even where they agree. This model missed our pass mark against published processes (70% of each outcome right, and temperatures within 50 K, better than guessing their median and 75% in order). So did an earlier version, whose cases guided its changes. It ran at its own doses, on flat faces, and is fitted to no case, but wasn't built blind to any. Growth counted, self-limited or not, at any temperature that the paper tried, unless one foreign solid stayed favoured. The figures are rev-vdW-DF2's. Its new cases are too few for a pass. Of 6 processes that grew the metal, it grew it in 3, but all of those are just old cases with one more dose. In 6 that grew an oxide or a nitride, it grew no metal, but nothing else either. For 7 precursors, its temperatures of decomposition were a mean 219 K from the published ones (42% of the absolute temperature; +162 K with its sign), or 120 K (23%; +40 K) if their carbon can become graphite, against 85 K for guessing their median. Many of the published ones are only upper bounds, and one is disputed. On the old cases, which are no test of the changes, it grew the metal in 19 of the 24 that did (RPBE in 4, and rev-vdW-DF2 in 2 if every adsorbate crowds every other), and wrongly in 3 of the 11 that didn't. It was off by 78 K (16%; +58 K) in 18 lowest reported temperatures of growth, against 47 K for guessing, and by 267 K (50%; +255 K) in 8 of decomposition, or 126 K (24%; +37 K) with graphite, against 86 K. Temperatures outside 50 to 650 °C count as those ends, and without graphite 9 of the 15 precursors didn't decompose below 650 °C. Most of the processes that grew the metal burn the ligands of Ru, Rh or Ir, and none confirms the model's growth from a chloride, or of a silicide or an aluminide. The model also missed our pass mark on published processes for Co, Cu, Ni, Pt, W and four nitrides, with no silicide or aluminide among them. They were listed beforehand, but the model was then changed after runs on closely related cycles, and a few weren't calculated. In rev-vdW-DF2 it grew the metal in 13 of 15 that did (7 if every adsorbate crowds every other, and 4 in RPBE), though two of those were only a Cu precursor's own decomposition. The count stayed at 13 until more of nitrogen's steps were added, which made it 14, but that came after these results had been seen, so the gain is no test. It grew the metal in just 2 of 12 more that had been set aside as poorer tests. It grew a conducting nitride in 2 of 10 that did, and only from 450 °C. Of 28 that gave an oxide, another nitride or nothing, it wrongly grew the conductor in 11 (4 with that crowding), and nothing in 14. With O₂ or O₃ as the only co-reactant, all 12 processes of Co, Cu, Ni and W really gave oxides, but it gave the metal in 7. It was off by a mean 122 K (23% of the absolute temperature; +89 K with its sign) in 11 lowest reported temperatures of growth, most of all on the nitrides, against 79 K for guessing their median. In 11 temperatures of decomposition, many only bounds and none on Cu or Ni, it was off by 264 K (51%; +264 K), or 135 K (26%; +84 K) with graphite, against 66 K. Those figures count as 650 °C the 2 that didn't grow below that, and the 7 that didn't decompose (1 with graphite)."], "members": [{"member": "Ni(CH2CHCH2)2", "note": "Perhaps lower in rev-vdW-DF2, r²SCAN+rVV10, optB88-vdW and RPBE. With shared crowding, 373 K. Any metal from the precursor by itself grows at this compound face's rates, though it would soon cover the face, so such growth may be false. As the precursor lands, a ligand already lets go of much of its hold on the metal, so its binding includes that, and its first barriers aren't those of the whole molecule. Whether a search finds such a form is partly chance, and can make similar precursors' binding differ by over 2 eV. The precursor's carbon has no sink in the model's main runs, so any that stays shuts the face, and limits the growth by assumption. A lack of deposition by the precursor alone, or a window's upper end, is therefore no sign that it's stable. In the other limit, if its carbon can also become graphite with no barrier, which may be too easy, the precursor alone first goes on depositing at 150 °C in rev-vdW-DF2. Only bare C atoms and chains become graphite, so any other fragments can jam the face, and delay that by over 100 K. Near or below the simulated amounts of Ni*, DFT's layers rebuild the face or react, so their saturation is unsure, and a real face may go on reacting."}, {"member": "Ni(CH2CHCH2)Cp", "note": "Perhaps lower in rev-vdW-DF2, r²SCAN+rVV10, optB88-vdW and RPBE. Any metal from the precursor by itself grows at this compound face's rates, though it would soon cover the face, so such growth may be false. As the precursor lands, a ligand already lets go of much of its hold on the metal, so its binding includes that, and its first barriers aren't those of the whole molecule. Whether a search finds such a form is partly chance, and can make similar precursors' binding differ by over 2 eV. The precursor's carbon has no sink in the model's main runs, so any that stays shuts the face, and limits the growth by assumption. A lack of deposition by the precursor alone, or a window's upper end, is therefore no sign that it's stable. In the other limit, if its carbon can also become graphite with no barrier, which may be too easy, the precursor alone first goes on depositing at 175 °C in rev-vdW-DF2. Only bare C atoms and chains become graphite, so any other fragments can jam the face, and delay that by over 100 K. Near or below the simulated amounts of Ni*, DFT's layers rebuild the face or react, so their saturation is unsure, and a real face may go on reacting."}, {"member": "Ni(CO)4", "note": "None up to 923 K in RPBE. With shared crowding, none. Any metal from the precursor by itself grows at this compound face's rates, though it would soon cover the face, so such growth may be false. The precursor's carbon has no sink in the model's main runs, so any that stays shuts the face, and limits the growth by assumption. A lack of deposition by the precursor alone, or a window's upper end, is therefore no sign that it's stable. In the other limit, if its carbon can also become graphite with no barrier, which may be too easy, the precursor alone first goes on depositing at 50 °C in rev-vdW-DF2. Only bare C atoms and chains become graphite, so any other fragments can jam the face, and delay that by over 100 K. Near or below the simulated amounts of Ni*, DFT's layers rebuild the face or react, so their saturation is unsure, and a real face may go on reacting.", "r²SCAN+rVV10": 848.0, "optB88-vdW": 823.0}, {"member": "Ni(EtCp)2", "note": "None up to 923 K in RPBE. Perhaps lower in rev-vdW-DF2, r²SCAN+rVV10 and optB88-vdW. Any metal from the precursor by itself grows at this compound face's rates, though it would soon cover the face, so such growth may be false. The precursor's carbon has no sink in the model's main runs, so any that stays shuts the face, and limits the growth by assumption. A lack of deposition by the precursor alone, or a window's upper end, is therefore no sign that it's stable. In the other limit, if its carbon can also become graphite with no barrier, which may be too easy, the precursor alone first goes on depositing at 400 °C in rev-vdW-DF2. Only bare C atoms and chains become graphite, so any other fragments can jam the face, and delay that by over 100 K."}, {"member": "Ni(Me-amd)2", "note": "Perhaps lower in rev-vdW-DF2, r²SCAN+rVV10, optB88-vdW and RPBE. Any metal from the precursor by itself grows at this compound face's rates, though it would soon cover the face, so such growth may be false. As the precursor lands, a ligand already lets go of much of its hold on the metal, so its binding includes that, and its first barriers aren't those of the whole molecule. Whether a search finds such a form is partly chance, and can make similar precursors' binding differ by over 2 eV. The precursor's carbon has no sink in the model's main runs, so any that stays shuts the face, and limits the growth by assumption. A lack of deposition by the precursor alone, or a window's upper end, is therefore no sign that it's stable. In the other limit, if its carbon can also become graphite with no barrier, which may be too easy, the precursor alone first goes on depositing at 175 °C in rev-vdW-DF2. Only bare C atoms and chains become graphite, so any other fragments can jam the face, and delay that by over 100 K. Near or below the simulated amounts of Ni*, DFT's layers rebuild the face or react, so their saturation is unsure, and a real face may go on reacting."}, {"member": "Ni(acac)2", "note": "Perhaps lower in rev-vdW-DF2, r²SCAN+rVV10, optB88-vdW and RPBE. With shared crowding, 398 K. As the precursor lands, a ligand already lets go of much of its hold on the metal, so its binding includes that, and its first barriers aren't those of the whole molecule. Whether a search finds such a form is partly chance, and can make similar precursors' binding differ by over 2 eV. The precursor's carbon has no sink in the model's main runs, so any that stays shuts the face, and limits the growth by assumption. A lack of deposition by the precursor alone, or a window's upper end, is therefore no sign that it's stable. In the other limit, if its carbon can also become graphite with no barrier, which may be too easy, the precursor alone still stops up to 650 °C in rev-vdW-DF2. Other residues, or fragments that don't reach bare C, can still shut the face, so that is no sign of stability either. Near or below the simulated amounts of O*, DFT's layers rebuild the face or react, so their saturation is unsure, and a real face may go on reacting."}, {"member": "Ni(dmap)2", "note": "Perhaps lower in rev-vdW-DF2, r²SCAN+rVV10, optB88-vdW and RPBE. With shared crowding, 398 K. Any metal from the precursor by itself grows at this compound face's rates, though it would soon cover the face, so such growth may be false. As the precursor lands, a ligand already lets go of much of its hold on the metal, so its binding includes that, and its first barriers aren't those of the whole molecule. Whether a search finds such a form is partly chance, and can make similar precursors' binding differ by over 2 eV. The precursor's carbon has no sink in the model's main runs, so any that stays shuts the face, and limits the growth by assumption. A lack of deposition by the precursor alone, or a window's upper end, is therefore no sign that it's stable. Only bare C atoms and chains become graphite, so any other fragments can jam the face, and delay that by over 100 K. Near or below the simulated amounts of Ni* and O*, DFT's layers rebuild the face or react, so their saturation is unsure, and a real face may go on reacting."}, {"member": "Ni(iPr-amd)2", "note": "Perhaps lower in rev-vdW-DF2, r²SCAN+rVV10, optB88-vdW and RPBE. Any metal from the precursor by itself grows at this compound face's rates, though it would soon cover the face, so such growth may be false. As the precursor lands, a ligand already lets go of much of its hold on the metal, so its binding includes that, and its first barriers aren't those of the whole molecule. Whether a search finds such a form is partly chance, and can make similar precursors' binding differ by over 2 eV. The precursor's carbon has no sink in the model's main runs, so any that stays shuts the face, and limits the growth by assumption. A lack of deposition by the precursor alone, or a window's upper end, is therefore no sign that it's stable. In the other limit, if its carbon can also become graphite with no barrier, which may be too easy, the precursor alone still stops up to 650 °C in rev-vdW-DF2. Other residues, or fragments that don't reach bare C, can still shut the face, so that is no sign of stability either. Near or below the simulated amounts of N*, DFT's layers rebuild the face or react, so their saturation is unsure, and a real face may go on reacting."}, {"member": "Ni(iPr-dad)2", "note": "Perhaps lower in rev-vdW-DF2, r²SCAN+rVV10, optB88-vdW and RPBE. Any metal from the precursor by itself grows at this compound face's rates, though it would soon cover the face, so such growth may be false. The precursor's carbon has no sink in the model's main runs, so any that stays shuts the face, and limits the growth by assumption. A lack of deposition by the precursor alone, or a window's upper end, is therefore no sign that it's stable. In the other limit, if its carbon can also become graphite with no barrier, which may be too easy, the precursor alone first goes on depositing at 625 °C in rev-vdW-DF2. Only bare C atoms and chains become graphite, so any other fragments can jam the face, and delay that by over 100 K. Near or below the simulated amounts of N*, DFT's layers rebuild the face or react, so their saturation is unsure, and a real face may go on reacting."}, {"member": "Ni(tmeda)Cl2", "note": "None up to 923 K in rev-vdW-DF2 and RPBE. Any metal from the precursor by itself grows at this compound face's rates, though it would soon cover the face, so such growth may be false. The precursor's carbon has no sink in the model's main runs, so any that stays shuts the face, and limits the growth by assumption. A lack of deposition by the precursor alone, or a window's upper end, is therefore no sign that it's stable. Only bare C atoms and chains become graphite, so any other fragments can jam the face, and delay that by over 100 K. Each functional takes free Ni(tmeda)Cl2 at its own lowest spin, with 0 unpaired electrons in rev-vdW-DF2, but 2 in r²SCAN+rVV10 and 2 in RPBE. On the face they all began from rev-vdW-DF2's spin, so one that favours another may bind it too weakly, by up to several tenths of an eV. Near or below the simulated amounts of Ni*, DFT's layers rebuild the face or react, so their saturation is unsure, and a real face may go on reacting."}, {"member": "NiCp(NO)", "note": "Perhaps lower in rev-vdW-DF2, r²SCAN+rVV10, optB88-vdW and RPBE. With shared crowding, 498 K. Any metal from the precursor by itself grows at this compound face's rates, though it would soon cover the face, so such growth may be false. The precursor's carbon has no sink in the model's main runs, so any that stays shuts the face, and limits the growth by assumption. A lack of deposition by the precursor alone, or a window's upper end, is therefore no sign that it's stable. In the other limit, if its carbon can also become graphite with no barrier, which may be too easy, the precursor alone still stops up to 650 °C in rev-vdW-DF2. Other residues, or fragments that don't reach bare C, can still shut the face, so that is no sign of stability either."}, {"member": "NiCp2", "note": "None up to 923 K in RPBE. Perhaps lower in rev-vdW-DF2, r²SCAN+rVV10 and optB88-vdW. Any metal from the precursor by itself grows at this compound face's rates, though it would soon cover the face, so such growth may be false. The precursor's carbon has no sink in the model's main runs, so any that stays shuts the face, and limits the growth by assumption. A lack of deposition by the precursor alone, or a window's upper end, is therefore no sign that it's stable. In the other limit, if its carbon can also become graphite with no barrier, which may be too easy, the precursor alone first goes on depositing at 375 °C in rev-vdW-DF2. Only bare C atoms and chains become graphite, so any other fragments can jam the face, and delay that by over 100 K."}]}, {"quantity": "the lowest temperature at which the precursor by itself goes on depositing if its carbon can also become graphite with no barrier, in K", "methods_and_checks": ["Our own mean-field simulations of thermal ALD on one face of the film, every 25 °C from 50 to 650 °C, with rate constants from plane-wave DFT: rev-vdW-DF2's structures and vibrations, and each functional's single points. Doses are 10 Pa of the precursor for 2 s and 100 Pa of each co-reactant for 10 s. optB88-vdW is close kin to rev-vdW-DF2, and RPBE has no dispersion, which can give a molecule a false barrier to landing. The model has only the film's own surface and buries free carbon only where a quantity says so, so it can miss the decomposition that ends a real window. It assumes that by-products never return, so that an uphill cycle can run, that a dose of Si or B limits itself, and that just one layer of a compound film can react in a cycle, and mixes freely. It also assumes that H and a co-reactant's own species don't crowd the precursor's, though in DFT's layers they do. Many windows rest on that, so a note gives rev-vdW-DF2's value with shared crowding where it differs. Each cycle has its own list of steps, whose choice can change a carbon-bearing precursor's growth hundreds of times, and decide whether there is any. A full layer can jam, since a step's products need their whole size in it, which can give a false lack of growth. Growth counts as the film's where it's near its composition, the precursor doesn't go on depositing with its residues, and no one foreign solid stays favoured, with over one atom a nm² of its foreign elements on the face, through all the doses (in unlimited growth, the precursor's) of the last cycle, or of most of the last ones where they swing. One usually is after some dose, so a real film may be impure. Growth doesn't count as self-limited where a longer dose of the precursor, or of a co-reactant with Al or Zn, was found to raise the deposit steeply, to several layers. All four functionals put every checked deposition from a halide, a carbonyl or RuO4 too far uphill, by about half of its enthalpy's mean size, so a lack of growth, or etching, may be false even where they agree. This model missed our pass mark against published processes (70% of each outcome right, and temperatures within 50 K, better than guessing their median and 75% in order). So did an earlier version, whose cases guided its changes. It ran at its own doses, on flat faces, and is fitted to no case, but wasn't built blind to any. Growth counted, self-limited or not, at any temperature that the paper tried, unless one foreign solid stayed favoured. The figures are rev-vdW-DF2's. Its new cases are too few for a pass. Of 6 processes that grew the metal, it grew it in 3, but all of those are just old cases with one more dose. In 6 that grew an oxide or a nitride, it grew no metal, but nothing else either. For 7 precursors, its temperatures of decomposition were a mean 219 K from the published ones (42% of the absolute temperature; +162 K with its sign), or 120 K (23%; +40 K) if their carbon can become graphite, against 85 K for guessing their median. Many of the published ones are only upper bounds, and one is disputed. On the old cases, which are no test of the changes, it grew the metal in 19 of the 24 that did (RPBE in 4, and rev-vdW-DF2 in 2 if every adsorbate crowds every other), and wrongly in 3 of the 11 that didn't. It was off by 78 K (16%; +58 K) in 18 lowest reported temperatures of growth, against 47 K for guessing, and by 267 K (50%; +255 K) in 8 of decomposition, or 126 K (24%; +37 K) with graphite, against 86 K. Temperatures outside 50 to 650 °C count as those ends, and without graphite 9 of the 15 precursors didn't decompose below 650 °C. Most of the processes that grew the metal burn the ligands of Ru, Rh or Ir, and none confirms the model's growth from a chloride, or of a silicide or an aluminide. The model also missed our pass mark on published processes for Co, Cu, Ni, Pt, W and four nitrides, with no silicide or aluminide among them. They were listed beforehand, but the model was then changed after runs on closely related cycles, and a few weren't calculated. In rev-vdW-DF2 it grew the metal in 13 of 15 that did (7 if every adsorbate crowds every other, and 4 in RPBE), though two of those were only a Cu precursor's own decomposition. The count stayed at 13 until more of nitrogen's steps were added, which made it 14, but that came after these results had been seen, so the gain is no test. It grew the metal in just 2 of 12 more that had been set aside as poorer tests. It grew a conducting nitride in 2 of 10 that did, and only from 450 °C. Of 28 that gave an oxide, another nitride or nothing, it wrongly grew the conductor in 11 (4 with that crowding), and nothing in 14. With O₂ or O₃ as the only co-reactant, all 12 processes of Co, Cu, Ni and W really gave oxides, but it gave the metal in 7. It was off by a mean 122 K (23% of the absolute temperature; +89 K with its sign) in 11 lowest reported temperatures of growth, most of all on the nitrides, against 79 K for guessing their median. In 11 temperatures of decomposition, many only bounds and none on Cu or Ni, it was off by 264 K (51%; +264 K), or 135 K (26%; +84 K) with graphite, against 66 K. Those figures count as 650 °C the 2 that didn't grow below that, and the 7 that didn't decompose (1 with graphite)."], "members": [{"member": "Ni(CH2CHCH2)2", "note": "Any metal from the precursor by itself grows at this compound face's rates, though it would soon cover the face, so such growth may be false. As the precursor lands, a ligand already lets go of much of its hold on the metal, so its binding includes that, and its first barriers aren't those of the whole molecule. Whether a search finds such a form is partly chance, and can make similar precursors' binding differ by over 2 eV. The precursor's carbon has no sink in the model's main runs, so any that stays shuts the face, and limits the growth by assumption. A lack of deposition by the precursor alone, or a window's upper end, is therefore no sign that it's stable. In the other limit, if its carbon can also become graphite with no barrier, which may be too easy, the precursor alone first goes on depositing at 150 °C in rev-vdW-DF2. Only bare C atoms and chains become graphite, so any other fragments can jam the face, and delay that by over 100 K. Near or below the simulated amounts of Ni*, DFT's layers rebuild the face or react, so their saturation is unsure, and a real face may go on reacting.", "RPBE": 498.0}, {"member": "Ni(CH2CHCH2)Cp", "note": "Any metal from the precursor by itself grows at this compound face's rates, though it would soon cover the face, so such growth may be false. As the precursor lands, a ligand already lets go of much of its hold on the metal, so its binding includes that, and its first barriers aren't those of the whole molecule. Whether a search finds such a form is partly chance, and can make similar precursors' binding differ by over 2 eV. The precursor's carbon has no sink in the model's main runs, so any that stays shuts the face, and limits the growth by assumption. A lack of deposition by the precursor alone, or a window's upper end, is therefore no sign that it's stable. In the other limit, if its carbon can also become graphite with no barrier, which may be too easy, the precursor alone first goes on depositing at 175 °C in rev-vdW-DF2. Only bare C atoms and chains become graphite, so any other fragments can jam the face, and delay that by over 100 K. Near or below the simulated amounts of Ni*, DFT's layers rebuild the face or react, so their saturation is unsure, and a real face may go on reacting.", "RPBE": 498.0}, {"member": "Ni(CO)4", "note": "Perhaps lower in rev-vdW-DF2 and optB88-vdW. Any metal from the precursor by itself grows at this compound face's rates, though it would soon cover the face, so such growth may be false. The precursor's carbon has no sink in the model's main runs, so any that stays shuts the face, and limits the growth by assumption. A lack of deposition by the precursor alone, or a window's upper end, is therefore no sign that it's stable. In the other limit, if its carbon can also become graphite with no barrier, which may be too easy, the precursor alone first goes on depositing at 50 °C in rev-vdW-DF2. Only bare C atoms and chains become graphite, so any other fragments can jam the face, and delay that by over 100 K. Near or below the simulated amounts of Ni*, DFT's layers rebuild the face or react, so their saturation is unsure, and a real face may go on reacting.", "RPBE": 598.0}, {"member": "Ni(EtCp)2", "note": "No temperature can be given in RPBE. Any metal from the precursor by itself grows at this compound face's rates, though it would soon cover the face, so such growth may be false. The precursor's carbon has no sink in the model's main runs, so any that stays shuts the face, and limits the growth by assumption. A lack of deposition by the precursor alone, or a window's upper end, is therefore no sign that it's stable. In the other limit, if its carbon can also become graphite with no barrier, which may be too easy, the precursor alone first goes on depositing at 400 °C in rev-vdW-DF2. Only bare C atoms and chains become graphite, so any other fragments can jam the face, and delay that by over 100 K."}, {"member": "Ni(Me-amd)2", "note": "Any metal from the precursor by itself grows at this compound face's rates, though it would soon cover the face, so such growth may be false. As the precursor lands, a ligand already lets go of much of its hold on the metal, so its binding includes that, and its first barriers aren't those of the whole molecule. Whether a search finds such a form is partly chance, and can make similar precursors' binding differ by over 2 eV. The precursor's carbon has no sink in the model's main runs, so any that stays shuts the face, and limits the growth by assumption. A lack of deposition by the precursor alone, or a window's upper end, is therefore no sign that it's stable. In the other limit, if its carbon can also become graphite with no barrier, which may be too easy, the precursor alone first goes on depositing at 175 °C in rev-vdW-DF2. Only bare C atoms and chains become graphite, so any other fragments can jam the face, and delay that by over 100 K. Near or below the simulated amounts of Ni*, DFT's layers rebuild the face or react, so their saturation is unsure, and a real face may go on reacting."}, {"member": "Ni(acac)2", "note": "No temperature can be given in rev-vdW-DF2, r²SCAN+rVV10, optB88-vdW and RPBE. As the precursor lands, a ligand already lets go of much of its hold on the metal, so its binding includes that, and its first barriers aren't those of the whole molecule. Whether a search finds such a form is partly chance, and can make similar precursors' binding differ by over 2 eV. The precursor's carbon has no sink in the model's main runs, so any that stays shuts the face, and limits the growth by assumption. A lack of deposition by the precursor alone, or a window's upper end, is therefore no sign that it's stable. In the other limit, if its carbon can also become graphite with no barrier, which may be too easy, the precursor alone still stops up to 650 °C in rev-vdW-DF2. Other residues, or fragments that don't reach bare C, can still shut the face, so that is no sign of stability either. Near or below the simulated amounts of O*, DFT's layers rebuild the face or react, so their saturation is unsure, and a real face may go on reacting."}, {"member": "Ni(dmap)2", "note": "Any metal from the precursor by itself grows at this compound face's rates, though it would soon cover the face, so such growth may be false. As the precursor lands, a ligand already lets go of much of its hold on the metal, so its binding includes that, and its first barriers aren't those of the whole molecule. Whether a search finds such a form is partly chance, and can make similar precursors' binding differ by over 2 eV. The precursor's carbon has no sink in the model's main runs, so any that stays shuts the face, and limits the growth by assumption. A lack of deposition by the precursor alone, or a window's upper end, is therefore no sign that it's stable. Only bare C atoms and chains become graphite, so any other fragments can jam the face, and delay that by over 100 K. Near or below the simulated amounts of Ni* and O*, DFT's layers rebuild the face or react, so their saturation is unsure, and a real face may go on reacting.", "r²SCAN+rVV10": 498.0, "RPBE": 498.0}, {"member": "Ni(iPr-amd)2", "note": "No temperature can be given in rev-vdW-DF2, r²SCAN+rVV10, optB88-vdW and RPBE. With shared crowding, 573 K. Any metal from the precursor by itself grows at this compound face's rates, though it would soon cover the face, so such growth may be false. As the precursor lands, a ligand already lets go of much of its hold on the metal, so its binding includes that, and its first barriers aren't those of the whole molecule. Whether a search finds such a form is partly chance, and can make similar precursors' binding differ by over 2 eV. The precursor's carbon has no sink in the model's main runs, so any that stays shuts the face, and limits the growth by assumption. A lack of deposition by the precursor alone, or a window's upper end, is therefore no sign that it's stable. In the other limit, if its carbon can also become graphite with no barrier, which may be too easy, the precursor alone still stops up to 650 °C in rev-vdW-DF2. Other residues, or fragments that don't reach bare C, can still shut the face, so that is no sign of stability either. Near or below the simulated amounts of N*, DFT's layers rebuild the face or react, so their saturation is unsure, and a real face may go on reacting."}, {"member": "Ni(iPr-dad)2", "note": "No temperature can be given in r²SCAN+rVV10 and optB88-vdW. With shared crowding, none. Any metal from the precursor by itself grows at this compound face's rates, though it would soon cover the face, so such growth may be false. The precursor's carbon has no sink in the model's main runs, so any that stays shuts the face, and limits the growth by assumption. A lack of deposition by the precursor alone, or a window's upper end, is therefore no sign that it's stable. In the other limit, if its carbon can also become graphite with no barrier, which may be too easy, the precursor alone first goes on depositing at 625 °C in rev-vdW-DF2. Only bare C atoms and chains become graphite, so any other fragments can jam the face, and delay that by over 100 K. Near or below the simulated amounts of N*, DFT's layers rebuild the face or react, so their saturation is unsure, and a real face may go on reacting.", "rev-vdW-DF2": 898.0}, {"member": "Ni(tmeda)Cl2", "note": "Any metal from the precursor by itself grows at this compound face's rates, though it would soon cover the face, so such growth may be false. The precursor's carbon has no sink in the model's main runs, so any that stays shuts the face, and limits the growth by assumption. A lack of deposition by the precursor alone, or a window's upper end, is therefore no sign that it's stable. Only bare C atoms and chains become graphite, so any other fragments can jam the face, and delay that by over 100 K. Each functional takes free Ni(tmeda)Cl2 at its own lowest spin, with 0 unpaired electrons in rev-vdW-DF2, but 2 in r²SCAN+rVV10 and 2 in RPBE. On the face they all began from rev-vdW-DF2's spin, so one that favours another may bind it too weakly, by up to several tenths of an eV. Near or below the simulated amounts of Ni*, DFT's layers rebuild the face or react, so their saturation is unsure, and a real face may go on reacting."}, {"member": "NiCp(NO)", "note": "No temperature can be given in rev-vdW-DF2, r²SCAN+rVV10, optB88-vdW and RPBE. Any metal from the precursor by itself grows at this compound face's rates, though it would soon cover the face, so such growth may be false. The precursor's carbon has no sink in the model's main runs, so any that stays shuts the face, and limits the growth by assumption. A lack of deposition by the precursor alone, or a window's upper end, is therefore no sign that it's stable. In the other limit, if its carbon can also become graphite with no barrier, which may be too easy, the precursor alone still stops up to 650 °C in rev-vdW-DF2. Other residues, or fragments that don't reach bare C, can still shut the face, so that is no sign of stability either."}, {"member": "NiCp2", "note": "No temperature can be given in RPBE. Any metal from the precursor by itself grows at this compound face's rates, though it would soon cover the face, so such growth may be false. The precursor's carbon has no sink in the model's main runs, so any that stays shuts the face, and limits the growth by assumption. A lack of deposition by the precursor alone, or a window's upper end, is therefore no sign that it's stable. In the other limit, if its carbon can also become graphite with no barrier, which may be too easy, the precursor alone first goes on depositing at 375 °C in rev-vdW-DF2. Only bare C atoms and chains become graphite, so any other fragments can jam the face, and delay that by over 100 K.", "rev-vdW-DF2": 648.0}]}, {"quantity": "the width of the film's window of self-limited growth up to 400 °C, in K (25 for each temperature in it)", "methods_and_checks": ["Our own mean-field simulations of thermal ALD on one face of the film, every 25 °C from 50 to 650 °C, with rate constants from plane-wave DFT: rev-vdW-DF2's structures and vibrations, and each functional's single points. Doses are 10 Pa of the precursor for 2 s and 100 Pa of each co-reactant for 10 s. optB88-vdW is close kin to rev-vdW-DF2, and RPBE has no dispersion, which can give a molecule a false barrier to landing. The model has only the film's own surface and buries free carbon only where a quantity says so, so it can miss the decomposition that ends a real window. It assumes that by-products never return, so that an uphill cycle can run, that a dose of Si or B limits itself, and that just one layer of a compound film can react in a cycle, and mixes freely. It also assumes that H and a co-reactant's own species don't crowd the precursor's, though in DFT's layers they do. Many windows rest on that, so a note gives rev-vdW-DF2's value with shared crowding where it differs. Each cycle has its own list of steps, whose choice can change a carbon-bearing precursor's growth hundreds of times, and decide whether there is any. A full layer can jam, since a step's products need their whole size in it, which can give a false lack of growth. Growth counts as the film's where it's near its composition, the precursor doesn't go on depositing with its residues, and no one foreign solid stays favoured, with over one atom a nm² of its foreign elements on the face, through all the doses (in unlimited growth, the precursor's) of the last cycle, or of most of the last ones where they swing. One usually is after some dose, so a real film may be impure. Growth doesn't count as self-limited where a longer dose of the precursor, or of a co-reactant with Al or Zn, was found to raise the deposit steeply, to several layers. All four functionals put every checked deposition from a halide, a carbonyl or RuO4 too far uphill, by about half of its enthalpy's mean size, so a lack of growth, or etching, may be false even where they agree. This model missed our pass mark against published processes (70% of each outcome right, and temperatures within 50 K, better than guessing their median and 75% in order). So did an earlier version, whose cases guided its changes. It ran at its own doses, on flat faces, and is fitted to no case, but wasn't built blind to any. Growth counted, self-limited or not, at any temperature that the paper tried, unless one foreign solid stayed favoured. The figures are rev-vdW-DF2's. Its new cases are too few for a pass. Of 6 processes that grew the metal, it grew it in 3, but all of those are just old cases with one more dose. In 6 that grew an oxide or a nitride, it grew no metal, but nothing else either. For 7 precursors, its temperatures of decomposition were a mean 219 K from the published ones (42% of the absolute temperature; +162 K with its sign), or 120 K (23%; +40 K) if their carbon can become graphite, against 85 K for guessing their median. Many of the published ones are only upper bounds, and one is disputed. On the old cases, which are no test of the changes, it grew the metal in 19 of the 24 that did (RPBE in 4, and rev-vdW-DF2 in 2 if every adsorbate crowds every other), and wrongly in 3 of the 11 that didn't. It was off by 78 K (16%; +58 K) in 18 lowest reported temperatures of growth, against 47 K for guessing, and by 267 K (50%; +255 K) in 8 of decomposition, or 126 K (24%; +37 K) with graphite, against 86 K. Temperatures outside 50 to 650 °C count as those ends, and without graphite 9 of the 15 precursors didn't decompose below 650 °C. Most of the processes that grew the metal burn the ligands of Ru, Rh or Ir, and none confirms the model's growth from a chloride, or of a silicide or an aluminide. The model also missed our pass mark on published processes for Co, Cu, Ni, Pt, W and four nitrides, with no silicide or aluminide among them. They were listed beforehand, but the model was then changed after runs on closely related cycles, and a few weren't calculated. In rev-vdW-DF2 it grew the metal in 13 of 15 that did (7 if every adsorbate crowds every other, and 4 in RPBE), though two of those were only a Cu precursor's own decomposition. The count stayed at 13 until more of nitrogen's steps were added, which made it 14, but that came after these results had been seen, so the gain is no test. It grew the metal in just 2 of 12 more that had been set aside as poorer tests. It grew a conducting nitride in 2 of 10 that did, and only from 450 °C. Of 28 that gave an oxide, another nitride or nothing, it wrongly grew the conductor in 11 (4 with that crowding), and nothing in 14. With O₂ or O₃ as the only co-reactant, all 12 processes of Co, Cu, Ni and W really gave oxides, but it gave the metal in 7. It was off by a mean 122 K (23% of the absolute temperature; +89 K with its sign) in 11 lowest reported temperatures of growth, most of all on the nitrides, against 79 K for guessing their median. In 11 temperatures of decomposition, many only bounds and none on Cu or Ni, it was off by 264 K (51%; +264 K), or 135 K (26%; +84 K) with graphite, against 66 K. Those figures count as 650 °C the 2 that didn't grow below that, and the 7 that didn't decompose (1 with graphite)."], "members": [{"member": "Ni(CH2CHCH2)2", "note": "Any metal from the precursor by itself grows at this compound face's rates, though it would soon cover the face, so such growth may be false. As the precursor lands, a ligand already lets go of much of its hold on the metal, so its binding includes that, and its first barriers aren't those of the whole molecule. Whether a search finds such a form is partly chance, and can make similar precursors' binding differ by over 2 eV. The precursor's carbon has no sink in the model's main runs, so any that stays shuts the face, and limits the growth by assumption. A lack of deposition by the precursor alone, or a window's upper end, is therefore no sign that it's stable. In the other limit, if its carbon can also become graphite with no barrier, which may be too easy, the precursor alone first goes on depositing at 150 °C in rev-vdW-DF2. Only bare C atoms and chains become graphite, so any other fragments can jam the face, and delay that by over 100 K. NiCl2 leaves as fast as its vapour pressure in the model allows at 325 to 500 °C in r²SCAN+rVV10. That rate is an upper bound, and the pressure can be several powers of ten off, so any etching, onset or end of growth there is unsure. Near or below the simulated amounts of Ni*, DFT's layers rebuild the face or react, so their saturation is unsure, and a real face may go on reacting.", "rev-vdW-DF2": 0.0, "r²SCAN+rVV10": 0.0, "optB88-vdW": 0.0, "RPBE": 0.0}, {"member": "Ni(CH2CHCH2)Cp", "note": "Any metal from the precursor by itself grows at this compound face's rates, though it would soon cover the face, so such growth may be false. As the precursor lands, a ligand already lets go of much of its hold on the metal, so its binding includes that, and its first barriers aren't those of the whole molecule. Whether a search finds such a form is partly chance, and can make similar precursors' binding differ by over 2 eV. The precursor's carbon has no sink in the model's main runs, so any that stays shuts the face, and limits the growth by assumption. A lack of deposition by the precursor alone, or a window's upper end, is therefore no sign that it's stable. In the other limit, if its carbon can also become graphite with no barrier, which may be too easy, the precursor alone first goes on depositing at 175 °C in rev-vdW-DF2. Only bare C atoms and chains become graphite, so any other fragments can jam the face, and delay that by over 100 K. Only thresholds tell the two apart, so it may still rise in step with the dose. A functional was run so long at one temperature at most, so growth may start late at others too. In rev-vdW-DF2 at 375 to 400 °C a dose converts or removes nearly all of the main solid in the one layer within reach, so with a deeper reach it might go on. Near or below the simulated amounts of Ni*, DFT's layers rebuild the face or react, so their saturation is unsure, and a real face may go on reacting.", "rev-vdW-DF2": 0.0, "r²SCAN+rVV10": 0.0, "optB88-vdW": 0.0, "RPBE": 0.0}, {"member": "Ni(CO)4", "note": "At 325 and 450 to 525 °C in RPBE the deposit's ratio of Si to Ni is over an eighth off 1, so some or all of it is another silicide or the metal, though it counts as NiSi. Any metal from the precursor by itself grows at this compound face's rates, though it would soon cover the face, so such growth may be false. The precursor's carbon has no sink in the model's main runs, so any that stays shuts the face, and limits the growth by assumption. A lack of deposition by the precursor alone, or a window's upper end, is therefore no sign that it's stable. In the other limit, if its carbon can also become graphite with no barrier, which may be too easy, the precursor alone first goes on depositing at 50 °C in rev-vdW-DF2. Only bare C atoms and chains become graphite, so any other fragments can jam the face, and delay that by over 100 K. NiCl2 leaves as fast as its vapour pressure in the model allows at 325 to 500 °C in r²SCAN+rVV10. That rate is an upper bound, and the pressure can be several powers of ten off, so any etching, onset or end of growth there is unsure. Near or below the simulated amounts of Ni*, DFT's layers rebuild the face or react, so their saturation is unsure, and a real face may go on reacting.", "rev-vdW-DF2": 0.0, "r²SCAN+rVV10": 0.0, "optB88-vdW": 0.0, "RPBE": 0.0}, {"member": "Ni(EtCp)2", "note": "Any metal from the precursor by itself grows at this compound face's rates, though it would soon cover the face, so such growth may be false. The precursor's carbon has no sink in the model's main runs, so any that stays shuts the face, and limits the growth by assumption. A lack of deposition by the precursor alone, or a window's upper end, is therefore no sign that it's stable. In the other limit, if its carbon can also become graphite with no barrier, which may be too easy, the precursor alone first goes on depositing at 400 °C in rev-vdW-DF2. Only bare C atoms and chains become graphite, so any other fragments can jam the face, and delay that by over 100 K. Growth counts as self-limited at 350 to 400 °C in optB88-vdW, though it's unlimited at a lower temperature. Only thresholds tell the two apart, so it may still rise in step with the dose. ", "rev-vdW-DF2": 0.0, "r²SCAN+rVV10": 0.0, "optB88-vdW": 0.0, "RPBE": 0.0}, {"member": "Ni(Me-amd)2", "note": "Any metal from the precursor by itself grows at this compound face's rates, though it would soon cover the face, so such growth may be false. As the precursor lands, a ligand already lets go of much of its hold on the metal, so its binding includes that, and its first barriers aren't those of the whole molecule. Whether a search finds such a form is partly chance, and can make similar precursors' binding differ by over 2 eV. The precursor's carbon has no sink in the model's main runs, so any that stays shuts the face, and limits the growth by assumption. A lack of deposition by the precursor alone, or a window's upper end, is therefore no sign that it's stable. In the other limit, if its carbon can also become graphite with no barrier, which may be too easy, the precursor alone first goes on depositing at 175 °C in rev-vdW-DF2. Only bare C atoms and chains become graphite, so any other fragments can jam the face, and delay that by over 100 K. NiCl2 leaves as fast as its vapour pressure in the model allows at 325 to 475 °C in r²SCAN+rVV10. That rate is an upper bound, and the pressure can be several powers of ten off, so any etching, onset or end of growth there is unsure. At 325 °C in optB88-vdW the cycles don't settle, but swing, and their mean is given. Such swings need the model's uniform layer, and may not be real. Near or below the simulated amounts of Ni*, DFT's layers rebuild the face or react, so their saturation is unsure, and a real face may go on reacting.", "rev-vdW-DF2": 0.0, "r²SCAN+rVV10": 0.0, "optB88-vdW": 0.0, "RPBE": 0.0}, {"member": "Ni(PF3)4", "rev-vdW-DF2": 0.0, "r²SCAN+rVV10": 0.0, "optB88-vdW": 0.0, "RPBE": 0.0}, {"member": "Ni(acac)2", "note": "As the precursor lands, a ligand already lets go of much of its hold on the metal, so its binding includes that, and its first barriers aren't those of the whole molecule. Whether a search finds such a form is partly chance, and can make similar precursors' binding differ by over 2 eV. The precursor's carbon has no sink in the model's main runs, so any that stays shuts the face, and limits the growth by assumption. A lack of deposition by the precursor alone, or a window's upper end, is therefore no sign that it's stable. In the other limit, if its carbon can also become graphite with no barrier, which may be too easy, the precursor alone still stops up to 650 °C in rev-vdW-DF2. Other residues, or fragments that don't reach bare C, can still shut the face, so that is no sign of stability either. Near or below the simulated amounts of O*, DFT's layers rebuild the face or react, so their saturation is unsure, and a real face may go on reacting.", "rev-vdW-DF2": 0.0, "r²SCAN+rVV10": 0.0, "optB88-vdW": 0.0, "RPBE": 0.0}, {"member": "Ni(dmap)2", "note": "With shared crowding, 50 K. Any metal from the precursor by itself grows at this compound face's rates, though it would soon cover the face, so such growth may be false. As the precursor lands, a ligand already lets go of much of its hold on the metal, so its binding includes that, and its first barriers aren't those of the whole molecule. Whether a search finds such a form is partly chance, and can make similar precursors' binding differ by over 2 eV. The precursor's carbon has no sink in the model's main runs, so any that stays shuts the face, and limits the growth by assumption. A lack of deposition by the precursor alone, or a window's upper end, is therefore no sign that it's stable. Only bare C atoms and chains become graphite, so any other fragments can jam the face, and delay that by over 100 K. NiCl2 leaves as fast as its vapour pressure in the model allows at 475 to 500 °C in r²SCAN+rVV10. That rate is an upper bound, and the pressure can be several powers of ten off, so any etching, onset or end of growth there is unsure. In rev-vdW-DF2 at 100 to 325 °C a dose converts or removes nearly all of the main solid in the one layer within reach, so with a deeper reach it might go on. Near or below the simulated amounts of Ni* and O*, DFT's layers rebuild the face or react, so their saturation is unsure, and a real face may go on reacting.", "rev-vdW-DF2": 0.0, "r²SCAN+rVV10": 0.0, "optB88-vdW": 0.0, "RPBE": 0.0}, {"member": "Ni(iPr-amd)2", "note": "Any metal from the precursor by itself grows at this compound face's rates, though it would soon cover the face, so such growth may be false. As the precursor lands, a ligand already lets go of much of its hold on the metal, so its binding includes that, and its first barriers aren't those of the whole molecule. Whether a search finds such a form is partly chance, and can make similar precursors' binding differ by over 2 eV. The precursor's carbon has no sink in the model's main runs, so any that stays shuts the face, and limits the growth by assumption. A lack of deposition by the precursor alone, or a window's upper end, is therefore no sign that it's stable. In the other limit, if its carbon can also become graphite with no barrier, which may be too easy, the precursor alone still stops up to 650 °C in rev-vdW-DF2. Other residues, or fragments that don't reach bare C, can still shut the face, so that is no sign of stability either. Near or below the simulated amounts of N*, DFT's layers rebuild the face or react, so their saturation is unsure, and a real face may go on reacting.", "rev-vdW-DF2": 0.0, "r²SCAN+rVV10": 0.0, "optB88-vdW": 0.0, "RPBE": 0.0}, {"member": "Ni(iPr-dad)2", "note": "At 350 and 475 to 500 °C in RPBE the deposit's ratio of Si to Ni is over an eighth off 1, so some or all of it is another silicide or the metal, though it counts as NiSi. Any metal from the precursor by itself grows at this compound face's rates, though it would soon cover the face, so such growth may be false. The precursor's carbon has no sink in the model's main runs, so any that stays shuts the face, and limits the growth by assumption. A lack of deposition by the precursor alone, or a window's upper end, is therefore no sign that it's stable. In the other limit, if its carbon can also become graphite with no barrier, which may be too easy, the precursor alone first goes on depositing at 625 °C in rev-vdW-DF2. Only bare C atoms and chains become graphite, so any other fragments can jam the face, and delay that by over 100 K. Only thresholds tell the two apart, so it may still rise in step with the dose. Near or below the simulated amounts of N*, DFT's layers rebuild the face or react, so their saturation is unsure, and a real face may go on reacting.", "rev-vdW-DF2": 0.0, "r²SCAN+rVV10": 0.0, "optB88-vdW": 0.0}, {"member": "Ni(tmeda)Cl2", "note": "Any metal from the precursor by itself grows at this compound face's rates, though it would soon cover the face, so such growth may be false. The precursor's carbon has no sink in the model's main runs, so any that stays shuts the face, and limits the growth by assumption. A lack of deposition by the precursor alone, or a window's upper end, is therefore no sign that it's stable. Only bare C atoms and chains become graphite, so any other fragments can jam the face, and delay that by over 100 K. Each functional takes free Ni(tmeda)Cl2 at its own lowest spin, with 0 unpaired electrons in rev-vdW-DF2, but 2 in r²SCAN+rVV10 and 2 in RPBE. On the face they all began from rev-vdW-DF2's spin, so one that favours another may bind it too weakly, by up to several tenths of an eV. In rev-vdW-DF2 at 50 to 400 °C a dose converts or removes nearly all of the main solid in the one layer within reach, so with a deeper reach it might go on. Near or below the simulated amounts of Ni*, DFT's layers rebuild the face or react, so their saturation is unsure, and a real face may go on reacting.", "r²SCAN+rVV10": 50.0, "RPBE": 0.0}, {"member": "NiCl2", "note": "With shared crowding, 0 K. At 175 °C rev-vdW-DF2 favours solid NiCl2 after NiCl2, by 0.22 eV an atom. The model keeps such atoms on top, for another dose to remove, so a real film may be less pure, or that solid. For this halide the functionals may err downhill. rev-vdW-DF2's enthalpy of NiCl2(g) → Ni(s) + Cl2(g) at 25 °C is 0.29 eV, 63% under CCSD(T)'s 0.78 (which uses the metal's measured sublimation), and optB88-vdW's is near it. So their growth, above all by the precursor alone, may be false or begin too cold. Any metal from the precursor by itself grows at this compound face's rates, though it would soon cover the face, so such growth may be false. In rev-vdW-DF2 NiCl2's dose is over 10,000 times its vapour pressure at 50 to 275 °C, so it would probably just condense there. The model doesn't let it, so any growth there may be false. In rev-vdW-DF2 at 50 to 400 °C a dose converts or removes nearly all of the main solid in the one layer within reach, so with a deeper reach it might go on. Near or below the simulated amounts of Ni*, DFT's layers rebuild the face or react, so their saturation is unsure, and a real face may go on reacting."}, {"member": "NiCp(NO)", "note": "Any metal from the precursor by itself grows at this compound face's rates, though it would soon cover the face, so such growth may be false. The precursor's carbon has no sink in the model's main runs, so any that stays shuts the face, and limits the growth by assumption. A lack of deposition by the precursor alone, or a window's upper end, is therefore no sign that it's stable. In the other limit, if its carbon can also become graphite with no barrier, which may be too easy, the precursor alone still stops up to 650 °C in rev-vdW-DF2. Other residues, or fragments that don't reach bare C, can still shut the face, so that is no sign of stability either.", "rev-vdW-DF2": 0.0, "r²SCAN+rVV10": 0.0, "optB88-vdW": 0.0, "RPBE": 0.0}, {"member": "NiCp2", "note": "Any metal from the precursor by itself grows at this compound face's rates, though it would soon cover the face, so such growth may be false. The precursor's carbon has no sink in the model's main runs, so any that stays shuts the face, and limits the growth by assumption. A lack of deposition by the precursor alone, or a window's upper end, is therefore no sign that it's stable. In the other limit, if its carbon can also become graphite with no barrier, which may be too easy, the precursor alone first goes on depositing at 375 °C in rev-vdW-DF2. Only bare C atoms and chains become graphite, so any other fragments can jam the face, and delay that by over 100 K. Growth counts as self-limited at 600 to 650 °C in rev-vdW-DF2, though it's unlimited at a lower temperature. Only thresholds tell the two apart, so it may still rise in step with the dose. Growth counts as self-limited at 600 to 650 °C in optB88-vdW, but may not be saturated, since at up to 100 K less the deposit rises steeply with a longer dose. At 350 °C in optB88-vdW the cycles don't settle, but swing, and their mean is given. Such swings need the model's uniform layer, and may not be real.", "rev-vdW-DF2": 0.0, "r²SCAN+rVV10": 0.0, "optB88-vdW": 0.0, "RPBE": 0.0}]}]}